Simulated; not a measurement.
{"material": "Pm-3m CuAu₃(100) on Ia-3d Y₃Al₅O₁₂(100)", "family": "metals on semiconductors and insulators", "design": {"substrate": "Y3Al5O12", "film": "CuAu3", "fit": 1}, "method": "One abrupt interface between two stoichiometric slabs in vacuum, at 0 K, with the film strained to the substrate. Indices are on the axes of each space group's standard setting. Each crystal was relaxed beforehand in r²SCAN+rVV10 in VASP. The learned potential PET-MAD ranked its faces and endings, and with D3 chose the arrangement, and but for magnetic metals and some other magnets set the film's thinning and inner displacements and each slab's far face, which DFT holds as they are. r²SCAN+rVV10 in our DFT code (PAW, 480 eV, dipole correction) relaxed up to 6 Å on each side of the interface, and the same atoms of each slab alone, for up to three pairs of endings. The values are those of the pair with the highest work of separation less the cost of its two cuts, which is the potential's less what the bare slabs gain in DFT. Band edges are those of the unstrained bulk crystals in HSE06, plus any spin–orbit shift from r²SCAN in VASP, lined up by the atoms' potentials in each slab's middle, and followed to the interface along any field there.", "check_against_measurements": {"summary": "The barriers were compared with published measurements on 249 pairs, whatever face was measured and with a pair's two barriers related by its measured gap, and were 0.45 eV off for electrons and 0.53 for holes (root mean square), with the largest misses on wide gaps. Their differences between two substrates under one metal beat predicting none, though for electrons only narrowly without the gaps of over 5 eV, but those between two metals on one substrate didn't: they were 0.44 eV off against 0.38, though 70% of those measured at 0.2 eV or more had the right sign. The works were compared with those of 62 pairs, mostly from liquid drops on ceramics or glass and then raised by 28% (the median by which the solid metals' calculated surface energies exceed their liquids' measured surface tensions), and were 0.76 J/m² too high on average, most of all on nitrides, SiC and diamond, and their differences were worse than predicting none (1.04 against 0.54 J/m²). The dipole is unchecked. Where two metals' barriers were calculated to differ by 0.65 eV or more, the measured difference was typically a third of that, so a ranking of metals is the calculation's, and may not hold in real contacts. The 25 electron barriers that were calculated at 0.6 eV or less, with 1.5 eV or more for holes, were 0.5 eV too low on average. About a fifth of the library was added after this comparison: most of its magnets, ordered alloys and semimetals, every crystal of over 24 atoms, and those with Pr, Nd or a noble gas. Eleven electron barriers with those metals, seven of them Cr's, were then 0.77 eV off, or 0.43 without Cr on BN, which was 2.2 eV too low. Three more were stopped unfinished.", "properties": {"electron barrier": {"bar": "missed, with an error in a change of substrate of 0.63 eV, against a bar of 0.40 and 1.31 for predicting no change", "least_change_taken_as_resolved": "0.65 eV"}, "hole barrier": {"bar": "missed, with an error in a change of substrate of 0.80 eV, against a bar of 0.40 and 1.71 for predicting no change", "least_change_taken_as_resolved": "0.8 eV"}}, "failed": {"a barrier's change between two metals on one substrate": "an error of 0.44 eV, against a bar of 0.40 and 0.38 for predicting no change", "work of separation": "an error in a change of 1.04 J/m², against a bar of 0.45 and 0.54 for predicting no change"}}, "known_limit": "Against measurements of liquid metals on crystals with a gap, this method's works of separation did worse than predicting no change. They are those of ideal, clean faces, and can be many times the measured ones, above all on diamond, SiC and nitrides.", "warnings": ["Only those faces of Y₃Al₅O₁₂ that have small cells were tried, so it may have one of lower energy.", "Nothing tests how far the two crystals would react in time, or whether this interface could be grown. Other faces, endings or oxygen contents can give very different values."], "caution": "Some of these results are doubtful; see the notes after them.", "substrate": {"formula": "Y3Al5O12", "space_group": "Ia-3d", "lattice_lengths_A": [11.98, 11.98, 11.98], "face": "(100)", "cells_in_the_ending": 1, "outer_planes_before_relaxing": "YAlO, O₃ at 0.6 Å, O₈ at 1.3 Å, Y₄Al₈ at 1.8 Å (the cut goes through a plane of Y₂Al₂O₄, and leaves it partly filled, with YAlO)", "on_the_relaxed_bare_face": "each element's outermost atom lies at a depth of 0.0 Å for O, 0.3 Å for Y and 0.6 Å for Al", "hse06_gap_eV": 6.25, "r2scan_rvv10_gap_without_spin_orbit_coupling_eV": 5.06, "spin_orbit_coupling_included": true, "bare_ionisation_energy_eV": 7.69, "bare_electron_affinity_eV": 1.45}, "film": {"formula": "CuAu3", "space_group": "Pm-3m", "lattice_lengths_A": [3.999, 3.999, 3.999], "face": "(100)", "cells_in_the_ending": 1, "outer_planes_before_relaxing": "CuAu, Au₂ at 2.0 Å", "on_the_relaxed_bare_face": "each element's outermost atom lies at a depth of 0.0 Å for Au and 0.2 Å for Cu", "note": "The lattice lengths are the unstrained crystal's, and the bare levels the strained film's.", "bare_work_function_eV": 5.1}, "fit": "9 cells of CuAu₃(100) on 1 of Y₃Al₅O₁₂(100), with [001] along [001], in 143.5 Å² and 388 atoms; the film is strained by −0.1% and −0.1% in the plane and +0.4% along its normal", "values": {"electron_barrier_eV": 2.55, "hole_barrier_eV": 3.69, "work_of_separation_J_per_m2": 1.38, "shortest_distance_across_A": 1.89, "interface_dipole_eV": 1.1}, "standard_errors": {}, "definitions": {"electron_barrier_eV": "The substrate's conduction edge less the Fermi level.", "hole_barrier_eV": "The Fermi level less the substrate's valence edge.", "work_of_separation_J_per_m2": "The energy to part the interface into two relaxed slabs, with the film still strained.", "shortest_distance_across_A": "The shortest distance between an atom of the substrate and one of the film.", "interface_dipole_eV": "How far joining raises the film's levels against the substrate's, from where a common vacuum level puts them."}, "search": ["the learned potential PET-MAD, with D3's dispersion, relaxed 32 placings of 2 pairs of endings, and has a work of separation of 1.46 J/m² for this one", "Y₃Al₅O₁₂ ends, before relaxing and in one cell of its face, in YAlO, O₃ at 0.6 Å, O₈ at 1.3 Å, Y₄Al₈ at 1.8 Å (the cut goes through a plane of Y₂Al₂O₄, and leaves it partly filled, with YAlO)", "CuAu₃ ends, before relaxing and in one cell of its face, in CuAu, Au₂ at 2.0 Å"], "other_endings": ["in the same DFT with CuAu₃ ending in Au₂, CuAu at 2.0 Å, which ranks 0.48 J/m² behind: electron barrier 3.08 eV, hole barrier 3.17 eV, dipole +0.67 eV and work of separation 0.90 J/m², with a bare work function of 5.19 eV for CuAu₃ and Au–O nearest across (its joined cell's furthest atom, of Au, moved 1.08 Å)"], "bonding": "shortest distance across 1.89 Å (Cu–O, the film's atom first); contacts within 1.17 times their covalent radii and 0.7 Å of both atoms' shortest: Cu–O 4.9 per nm² at 1.89–2.25 Å, Au–Al 2.1 per nm² at 2.43–2.67 Å, Cu–Al 2.1 per nm² at 2.54–2.77 Å, Au–Y 3.5 per nm² at 3.13–3.77 Å, Cu–Y 0.7 per nm² at 3.40 Å", "structure": {"cell_A": [[11.98, 0.0, 0.0], [0.0, 11.98, 0.0], [0.0, 0.0, 46.08]], "symbols": "O Y Al O O O O O O O O O O O Y Y Y Y Al Al Al Al Al Al Al Al O O O O O O O O O O O O Y Y Al Al O O O O O O O O O O O O Y Y Y Y Al Al Al Al Al Al Al Al O O O O O O O O O O O O Y Y Al Al O O O O O O O O O O O O Y Y Y Y Al Al Al Al Al Al Al Al O O O O O O O O O O O O Y Y Al Al O O O O O O O O O O O O Y Y Y Y Al Al Al Al Al Al Al Al O O O O O O O O O O O O Y Y Al Al O O O O O O O O O O O O Y Y Y Y Al Al Al Al Al Al Al Al O O O O O O O O O O O O Y Y Al Al O O O O O O O O O O O O Y Y Y Y Al Al Al Al Al Al Al Al O O O O O O O O O O O O Y Y Al Al O O O O O O O O O O O O Y Y Y Y Al Al Al Al Al Al Al Al O O O O O O O O O O O Y Al O Au Au Cu Au Au Au Cu Au Au Au Cu Au Au Au Cu Au Au Au Cu Au Au Au Cu Au Au Au Cu Au Au Au Cu Au Au Au Cu Au Au Au Cu Au Au Au Cu Au Au Au Cu Au Au Au Cu Au Au Au Cu Au Au Au Cu Au Au Au Cu Au Au Au Cu Au Au Au Cu Au Au Au Cu Au Au Au Cu Au Au Au Cu Au Au Au Cu Au Au Au Cu Au Au Au Cu Au Au Au Cu Au Au Au Cu Au Au Au Cu Au", "substrate_atoms": 280, "positions_from_the_learned_potential_A": [[3.44, 8.16, 6.67], [3.05, 6.22, 6.95], [8.24, 7.06, 7.32], [5.26, 6.11, 7.31], [0.71, 5.68, 7.25], [6.47, 0.23, 7.21], [1.26, 9.34, 7.85], [10.67, 3.39, 7.91], [4.76, 2.68, 8.01], [7.06, 8.28, 7.59], [2.22, 1.45, 8.16], [8.18, 5.45, 7.87], [9.74, 7.79, 7.76], [3.8, 10.69, 8.26], [6.05, 10.54, 8.34], [0.18, 7.47, 8.41], [0.06, 1.6, 8.6], [5.93, 4.47, 8.53], [9.35, 9.17, 8.84], [3.05, 2.94, 8.67], [9.17, 2.77, 8.67], [3.1, 9.03, 8.15], [6.03, 1.47, 8.28], [11.92, 4.57, 8.39], [0.69, 10.15, 9.23], [5.76, 7.37, 8.42], [3.47, 4.73, 8.79], [9.76, 1.13, 8.84], [8.44, 10.63, 8.87], [2.39, 7.2, 8.89], [4.72, 8.54, 9.16], [7.38, 2.68, 8.69], [1.11, 3.48, 9.16], [11.03, 9.41, 9.36], [0.58, 11.78, 9.7], [5.48, 0.47, 9.69], [6.52, 6.38, 9.73], [11.26, 5.71, 9.63], [8.96, 5.95, 9.98], [3.12, 0.08, 9.74], [9.02, 11.94, 9.88], [2.94, 5.94, 9.96], [8.68, 8.31, 10.29], [9.31, 3.62, 10.29], [2.22, 9.74, 10.25], [3.35, 2.39, 10.36], [6.37, 10.2, 10.86], [0.38, 7.73, 10.94], [5.65, 4.16, 10.86], [11.59, 1.82, 10.91], [1.75, 5.37, 11.14], [10.18, 11.38, 11.14], [4.16, 6.53, 11.11], [7.82, 0.64, 11.07], [1.49, 2.99, 11.52], [10.5, 8.95, 11.61], [4.47, 9.03, 11.37], [7.47, 2.96, 11.53], [5.96, 6.0, 11.47], [5.99, 0.0, 11.42], [11.97, 5.99, 11.47], [11.98, 0.04, 11.51], [10.47, 3.02, 11.51], [1.44, 8.95, 11.6], [7.48, 8.98, 11.47], [4.51, 2.98, 11.52], [10.19, 6.59, 11.86], [1.76, 0.62, 11.88], [7.78, 5.38, 11.84], [4.2, 11.36, 11.81], [5.64, 1.78, 12.15], [11.58, 4.23, 12.11], [6.32, 7.79, 12.08], [0.32, 10.18, 12.16], [3.36, 3.6, 12.7], [2.63, 8.38, 12.7], [9.35, 2.39, 12.7], [8.62, 9.59, 12.7], [3.0, 5.99, 12.98], [8.99, 0.0, 12.98], [3.0, 0.0, 12.98], [8.99, 5.99, 12.98], [11.37, 0.37, 13.27], [6.6, 11.61, 13.27], [5.38, 5.62, 13.27], [0.61, 6.36, 13.27], [7.2, 3.36, 13.88], [4.78, 9.35, 13.88], [10.77, 8.62, 13.88], [1.21, 2.63, 13.88], [8.38, 7.2, 14.11], [2.39, 10.77, 14.11], [3.6, 1.21, 14.11], [9.59, 4.78, 14.11], [0.0, 4.49, 14.48], [5.99, 1.5, 14.48], [5.99, 7.49, 14.48], [0.0, 10.48, 14.48], [3.0, 3.0, 14.48], [8.99, 8.99, 14.48], [3.0, 8.99, 14.48], [8.99, 3.0, 14.48], [0.0, 7.49, 14.48], [5.99, 10.48, 14.48], [5.99, 4.49, 14.48], [0.0, 1.5, 14.48], [9.59, 10.77, 14.85], [3.6, 7.2, 14.85], [2.39, 4.78, 14.85], [8.38, 1.21, 14.85], [10.77, 2.63, 15.09], [1.21, 8.62, 15.09], [7.2, 9.35, 15.09], [4.78, 3.36, 15.09], [6.6, 5.62, 15.69], [11.37, 6.36, 15.69], [0.61, 0.37, 15.69], [5.38, 11.61, 15.69], [3.0, 0.0, 15.98], [8.99, 5.99, 15.98], [3.0, 5.99, 15.98], [8.99, 0.0, 15.98], [2.63, 2.39, 16.26], [3.36, 9.59, 16.26], [8.62, 3.6, 16.26], [9.35, 8.38, 16.26], [0.37, 4.21, 16.87], [6.36, 1.78, 16.87], [11.61, 10.2, 16.87], [5.62, 7.77, 16.87], [7.77, 11.37, 17.11], [4.21, 5.38, 17.11], [10.2, 0.61, 17.11], [1.78, 6.6, 17.11], [7.49, 8.99, 17.48], [4.49, 3.0, 17.48], [10.48, 3.0, 17.48], [1.5, 8.99, 17.48], [0.0, 0.0, 17.48], [0.0, 5.99, 17.48], [5.99, 0.0, 17.48], [5.99, 5.99, 17.48], [4.49, 8.99, 17.48], [7.49, 3.0, 17.48], [1.5, 3.0, 17.48], [10.48, 8.99, 17.48], [4.21, 0.61, 17.84], [7.77, 6.6, 17.84], [1.78, 11.37, 17.84], [10.2, 5.38, 17.84], [11.61, 7.77, 18.08], [5.62, 10.2, 18.08], [0.37, 1.78, 18.08], [6.36, 4.21, 18.08], [9.35, 9.59, 18.69], [8.62, 2.39, 18.69], [3.36, 8.38, 18.69], [2.63, 3.6, 18.69], [8.99, 0.0, 18.97], [3.0, 5.99, 18.97], [8.99, 5.99, 18.97], [3.0, 0.0, 18.97], [5.38, 6.36, 19.26], [0.61, 5.62, 19.26], [11.37, 11.61, 19.26], [6.6, 0.37, 19.26], [1.21, 9.35, 19.87], [10.77, 3.36, 19.87], [4.78, 2.63, 19.87], [7.2, 8.62, 19.87], [2.39, 1.21, 20.1], [8.38, 4.78, 20.1], [9.59, 7.2, 20.1], [3.6, 10.77, 20.1], [5.99, 10.48, 20.47], [0.0, 7.49, 20.47], [0.0, 1.5, 20.47], [5.99, 4.49, 20.47], [8.99, 8.99, 20.47], [3.0, 3.0, 20.47], [8.99, 3.0, 20.47], [3.0, 8.99, 20.47], [5.99, 1.5, 20.47], [0.0, 4.49, 20.47], [0.0, 10.48, 20.47], [5.99, 7.49, 20.47], [3.6, 4.78, 20.84], [9.59, 1.21, 20.84], [8.38, 10.77, 20.84], [2.39, 7.2, 20.84], [4.78, 8.62, 21.08], [7.2, 2.63, 21.08], [1.21, 3.36, 21.08], [10.77, 9.35, 21.08], [0.61, 11.61, 21.68], [5.38, 0.37, 21.68], [6.6, 6.36, 21.68], [11.37, 5.62, 21.68], [8.99, 5.99, 21.97], [3.0, 0.0, 21.97], [8.99, 0.0, 21.97], [3.0, 5.99, 21.97], [8.62, 8.38, 22.25], [9.35, 3.6, 22.25], [2.63, 9.59, 22.25], [3.36, 2.39, 22.25], [6.34, 10.19, 22.86], [0.35, 7.77, 22.84], [5.63, 4.2, 22.83], [11.63, 1.78, 22.84], [1.78, 5.38, 23.1], [10.2, 11.4, 23.12], [4.2, 6.59, 23.13], [7.76, 0.62, 23.07], [1.49, 3.01, 23.44], [10.47, 8.98, 23.45], [4.49, 8.97, 23.44], [7.47, 2.98, 23.43], [5.97, 5.98, 23.47], [5.97, 0.02, 23.46], [0.01, 5.98, 23.46], [0.03, 0.01, 23.47], [10.49, 2.98, 23.43], [1.48, 8.97, 23.42], [7.48, 8.99, 23.46], [4.49, 3.01, 23.45], [10.19, 6.55, 23.85], [1.8, 0.61, 23.84], [7.77, 5.35, 23.85], [4.2, 11.41, 23.85], [5.6, 1.81, 24.09], [11.59, 4.19, 24.09], [6.37, 7.77, 24.07], [0.37, 10.19, 24.05], [3.34, 3.66, 24.62], [2.6, 8.33, 24.6], [9.34, 2.34, 24.59], [8.64, 9.61, 24.63], [3.01, 6.0, 25.16], [8.95, 11.95, 24.95], [3.01, 0.02, 25.02], [8.98, 5.94, 25.0], [11.45, 0.36, 25.28], [6.61, 11.68, 25.21], [5.42, 5.59, 25.25], [0.61, 6.33, 25.24], [7.24, 3.29, 25.94], [4.74, 9.44, 25.78], [10.8, 8.6, 25.79], [1.23, 2.59, 25.86], [8.44, 7.2, 26.08], [2.36, 10.74, 26.09], [3.55, 1.27, 26.14], [9.5, 4.76, 26.24], [11.95, 4.49, 26.43], [5.86, 1.47, 26.51], [6.0, 7.49, 26.39], [0.03, 10.4, 26.34], [3.02, 3.05, 26.31], [8.99, 8.98, 26.45], [2.97, 8.95, 26.28], [9.04, 2.93, 26.3], [0.02, 7.48, 26.43], [6.01, 10.49, 26.37], [6.05, 4.49, 26.49], [0.02, 1.49, 26.52], [9.67, 10.74, 26.76], [3.73, 7.37, 26.8], [2.26, 4.65, 26.91], [8.5, 1.21, 26.85], [10.75, 2.65, 26.88], [1.25, 8.6, 26.95], [7.21, 9.34, 26.84], [4.74, 3.4, 26.94], [6.73, 5.66, 27.62], [11.36, 6.38, 27.66], [5.56, 11.57, 27.66], [9.08, 6.25, 28.06], [9.38, 0.07, 27.91], [9.37, 8.39, 28.17], [11.89, 5.71, 39.41], [9.89, 3.71, 39.41], [9.89, 5.71, 37.47], [11.89, 3.71, 37.43], [11.89, 5.71, 35.43], [9.89, 3.72, 35.43], [9.95, 5.76, 33.38], [11.92, 3.76, 33.43], [11.89, 5.72, 31.33], [9.88, 3.79, 31.49], [0.33, 7.11, 29.23], [11.73, 3.62, 29.42], [3.9, 5.71, 39.41], [1.9, 3.71, 39.41], [1.9, 5.71, 37.47], [3.9, 3.71, 37.43], [3.9, 5.71, 35.43], [1.9, 3.72, 35.43], [1.88, 5.76, 33.34], [3.86, 3.89, 33.43], [3.83, 5.71, 31.05], [1.89, 3.78, 31.32], [2.07, 4.84, 28.85], [4.16, 3.38, 29.39], [7.9, 5.71, 39.41], [5.9, 3.71, 39.41], [5.9, 5.71, 37.47], [7.89, 3.71, 37.43], [7.9, 5.71, 35.43], [5.9, 3.72, 35.43], [5.87, 5.76, 33.43], [7.9, 3.83, 33.45], [8.0, 5.81, 31.13], [5.95, 3.88, 31.49], [5.91, 5.69, 29.41], [7.95, 3.5, 29.41], [11.89, 1.72, 39.41], [9.89, 11.7, 39.41], [9.89, 1.72, 37.47], [11.89, 11.7, 37.43], [11.89, 1.72, 35.43], [9.89, 11.7, 35.43], [9.94, 1.7, 33.45], [11.9, 11.61, 33.4], [11.89, 1.7, 31.51], [10.02, 11.56, 31.33], [9.8, 1.72, 29.77], [11.81, 0.25, 28.88], [3.9, 1.72, 39.41], [1.9, 11.7, 39.41], [1.9, 1.72, 37.47], [3.9, 11.7, 37.43], [3.9, 1.72, 35.43], [1.9, 11.7, 35.43], [1.85, 1.73, 33.46], [3.83, 11.64, 33.47], [3.89, 1.82, 31.74], [1.85, 11.73, 31.41], [1.77, 2.01, 29.34], [3.79, 0.47, 29.44], [7.9, 1.72, 39.41], [5.9, 11.7, 39.41], [5.9, 1.72, 37.47], [7.89, 11.7, 37.43], [7.9, 1.72, 35.43], [5.9, 11.7, 35.43], [5.91, 1.76, 33.5], [7.95, 11.67, 33.48], [7.92, 1.72, 31.67], [5.83, 11.68, 31.59], [6.08, 1.71, 29.83], [7.75, 11.64, 29.66], [11.89, 9.7, 39.41], [9.89, 7.71, 39.41], [9.89, 9.71, 37.47], [11.89, 7.71, 37.43], [11.89, 9.7, 35.43], [9.89, 7.71, 35.43], [9.95, 9.66, 33.41], [11.96, 7.74, 33.36], [11.94, 9.6, 31.08], [9.96, 7.68, 31.34], [9.71, 9.68, 29.54], [2.12, 9.98, 29.24], [3.9, 9.7, 39.41], [1.9, 7.71, 39.41], [1.9, 9.71, 37.47], [3.9, 7.71, 37.43], [3.9, 9.7, 35.43], [1.9, 7.71, 35.43], [1.9, 9.66, 33.35], [3.82, 7.63, 33.36], [3.92, 9.67, 31.42], [1.92, 7.68, 31.12], [2.08, 0.18, 27.63], [4.14, 7.89, 29.16], [7.9, 9.7, 39.41], [5.9, 7.71, 39.41], [5.9, 9.71, 37.47], [7.89, 7.71, 37.43], [7.9, 9.7, 35.43], [5.9, 7.71, 35.43], [5.86, 9.63, 33.44], [7.91, 7.59, 33.42], [7.92, 9.62, 31.62], [5.87, 7.59, 31.44], [5.16, 10.39, 29.2], [7.0, 8.64, 29.23]], "relaxed_positions_A": [[3.44, 8.16, 6.67], [3.05, 6.22, 6.95], [8.24, 7.06, 7.32], [5.26, 6.11, 7.31], [0.71, 5.68, 7.25], [6.47, 0.23, 7.21], [1.26, 9.34, 7.85], [10.67, 3.39, 7.91], [4.76, 2.68, 8.01], [7.06, 8.28, 7.59], [2.22, 1.45, 8.16], [8.18, 5.45, 7.87], [9.74, 7.79, 7.76], [3.8, 10.69, 8.26], [6.05, 10.54, 8.34], [0.18, 7.47, 8.41], [0.06, 1.6, 8.6], [5.93, 4.47, 8.53], [9.35, 9.17, 8.84], [3.05, 2.94, 8.67], [9.17, 2.77, 8.67], [3.1, 9.03, 8.15], [6.03, 1.47, 8.28], [11.92, 4.57, 8.39], [0.69, 10.15, 9.23], [5.76, 7.37, 8.42], [3.47, 4.73, 8.79], [9.76, 1.13, 8.84], [8.44, 10.63, 8.87], [2.39, 7.2, 8.89], [4.72, 8.54, 9.16], [7.38, 2.68, 8.69], [1.11, 3.48, 9.16], [11.03, 9.41, 9.36], [0.58, 11.78, 9.7], [5.48, 0.47, 9.69], [6.52, 6.38, 9.73], [11.26, 5.71, 9.63], [8.96, 5.95, 9.98], [3.12, 0.08, 9.74], [9.02, 11.94, 9.88], [2.94, 5.94, 9.96], [8.68, 8.31, 10.29], [9.31, 3.62, 10.29], [2.22, 9.74, 10.25], [3.35, 2.39, 10.36], [6.37, 10.2, 10.86], [0.38, 7.73, 10.94], [5.65, 4.16, 10.86], [11.59, 1.82, 10.91], [1.75, 5.37, 11.14], [10.18, 11.38, 11.14], [4.16, 6.53, 11.11], [7.82, 0.64, 11.07], [1.49, 2.99, 11.52], [10.5, 8.95, 11.61], [4.47, 9.03, 11.37], [7.47, 2.96, 11.53], [5.96, 6.0, 11.47], [5.99, 0.0, 11.42], [11.97, 5.99, 11.47], [11.98, 0.04, 11.51], [10.47, 3.02, 11.51], [1.44, 8.95, 11.6], [7.48, 8.98, 11.47], [4.51, 2.98, 11.52], [10.19, 6.59, 11.86], [1.76, 0.62, 11.88], [7.78, 5.38, 11.84], [4.2, 11.36, 11.81], [5.64, 1.78, 12.15], [11.58, 4.23, 12.11], [6.32, 7.79, 12.08], [0.32, 10.18, 12.16], [3.36, 3.6, 12.7], [2.63, 8.38, 12.7], [9.35, 2.39, 12.7], [8.62, 9.59, 12.7], [3.0, 5.99, 12.98], [8.99, 0.0, 12.98], [3.0, 0.0, 12.98], [8.99, 5.99, 12.98], [11.37, 0.37, 13.27], [6.6, 11.61, 13.27], [5.38, 5.62, 13.27], [0.61, 6.36, 13.27], [7.2, 3.36, 13.88], [4.78, 9.35, 13.88], [10.77, 8.62, 13.88], [1.21, 2.63, 13.88], [8.38, 7.2, 14.11], [2.39, 10.77, 14.11], [3.6, 1.21, 14.11], [9.59, 4.78, 14.11], [0.0, 4.49, 14.48], [5.99, 1.5, 14.48], [5.99, 7.49, 14.48], [0.0, 10.48, 14.48], [3.0, 3.0, 14.48], [8.99, 8.99, 14.48], [3.0, 8.99, 14.48], [8.99, 3.0, 14.48], [0.0, 7.49, 14.48], [5.99, 10.48, 14.48], [5.99, 4.49, 14.48], [0.0, 1.5, 14.48], [9.59, 10.77, 14.85], [3.6, 7.2, 14.85], [2.39, 4.78, 14.85], [8.38, 1.21, 14.85], [10.77, 2.63, 15.09], [1.21, 8.62, 15.09], [7.2, 9.35, 15.09], [4.78, 3.36, 15.09], [6.6, 5.62, 15.69], [11.37, 6.36, 15.69], [0.61, 0.37, 15.69], [5.38, 11.61, 15.69], [3.0, 0.0, 15.98], [8.99, 5.99, 15.98], [3.0, 5.99, 15.98], [8.99, 0.0, 15.98], [2.63, 2.39, 16.26], [3.36, 9.59, 16.26], [8.62, 3.6, 16.26], [9.35, 8.38, 16.26], [0.37, 4.21, 16.87], [6.36, 1.78, 16.87], [11.61, 10.2, 16.87], [5.62, 7.77, 16.87], [7.77, 11.37, 17.11], [4.21, 5.38, 17.11], [10.2, 0.61, 17.11], [1.78, 6.6, 17.11], [7.49, 8.99, 17.48], [4.49, 3.0, 17.48], [10.48, 3.0, 17.48], [1.5, 8.99, 17.48], [0.0, 0.0, 17.48], [0.0, 5.99, 17.48], [5.99, 0.0, 17.48], [5.99, 5.99, 17.48], [4.49, 8.99, 17.48], [7.49, 3.0, 17.48], [1.5, 3.0, 17.48], [10.48, 8.99, 17.48], [4.21, 0.61, 17.84], [7.77, 6.6, 17.84], [1.78, 11.37, 17.84], [10.2, 5.38, 17.84], [11.61, 7.77, 18.08], [5.62, 10.2, 18.08], [0.37, 1.78, 18.08], [6.36, 4.21, 18.08], [9.35, 9.59, 18.69], [8.62, 2.39, 18.69], [3.36, 8.38, 18.69], [2.63, 3.6, 18.69], [8.99, 0.0, 18.97], [3.0, 5.99, 18.97], [8.99, 5.99, 18.97], [3.0, 0.0, 18.97], [5.38, 6.36, 19.26], [0.61, 5.62, 19.26], [11.37, 11.61, 19.26], [6.6, 0.37, 19.26], [1.21, 9.35, 19.87], [10.77, 3.36, 19.87], [4.78, 2.63, 19.87], [7.2, 8.62, 19.87], [2.39, 1.21, 20.1], [8.38, 4.78, 20.1], [9.59, 7.2, 20.1], [3.6, 10.77, 20.1], [5.99, 10.48, 20.47], [0.0, 7.49, 20.47], [0.0, 1.5, 20.47], [5.99, 4.49, 20.47], [8.99, 8.99, 20.47], [3.0, 3.0, 20.47], [8.99, 3.0, 20.47], [3.0, 8.99, 20.47], [5.99, 1.5, 20.47], [0.0, 4.49, 20.47], [0.0, 10.48, 20.47], [5.99, 7.49, 20.47], [3.6, 4.78, 20.84], [9.59, 1.21, 20.84], [8.38, 10.77, 20.84], [2.39, 7.2, 20.84], [4.78, 8.62, 21.08], [7.2, 2.63, 21.08], [1.21, 3.36, 21.08], [10.77, 9.35, 21.08], [0.61, 11.61, 21.68], [5.38, 0.37, 21.68], [6.6, 6.36, 21.68], [11.37, 5.62, 21.68], [8.99, 5.99, 21.97], [3.0, 0.0, 21.97], [8.99, 0.0, 21.97], [3.0, 5.99, 21.97], [8.62, 8.38, 22.25], [9.35, 3.6, 22.25], [2.63, 9.59, 22.25], [3.36, 2.39, 22.25], [6.35, 10.2, 22.86], [0.34, 7.76, 22.84], [5.63, 4.2, 22.83], [11.63, 1.78, 22.85], [1.78, 5.39, 23.11], [10.2, 11.4, 23.11], [4.2, 6.59, 23.13], [7.76, 0.61, 23.07], [1.49, 3.02, 23.44], [10.47, 8.97, 23.45], [4.49, 8.96, 23.44], [7.47, 2.97, 23.44], [5.98, 5.98, 23.47], [5.97, 0.02, 23.46], [0.01, 5.98, 23.47], [0.02, 0.01, 23.47], [10.49, 2.98, 23.44], [1.48, 8.97, 23.42], [7.49, 8.99, 23.46], [4.49, 3.02, 23.44], [10.19, 6.55, 23.85], [1.79, 0.6, 23.84], [7.77, 5.34, 23.85], [4.2, 11.41, 23.85], [5.59, 1.81, 24.09], [11.59, 4.19, 24.1], [6.37, 7.77, 24.07], [0.37, 10.19, 24.05], [3.34, 3.66, 24.62], [2.6, 8.34, 24.6], [9.33, 2.35, 24.59], [8.65, 9.61, 24.64], [3.01, 6.0, 25.17], [8.94, 11.94, 24.96], [3.0, 0.02, 25.02], [8.98, 5.94, 25.0], [11.43, 0.34, 25.29], [6.61, 11.68, 25.21], [5.42, 5.59, 25.25], [0.6, 6.33, 25.26], [7.23, 3.29, 25.94], [4.73, 9.45, 25.78], [10.8, 8.6, 25.82], [1.23, 2.58, 25.87], [8.43, 7.2, 26.08], [2.35, 10.76, 26.1], [3.53, 1.26, 26.16], [9.49, 4.77, 26.24], [11.95, 4.49, 26.47], [5.86, 1.47, 26.52], [6.0, 7.5, 26.4], [0.04, 10.4, 26.36], [3.02, 3.05, 26.3], [8.99, 8.98, 26.45], [2.97, 8.95, 26.29], [9.03, 2.92, 26.3], [0.02, 7.47, 26.47], [6.0, 10.5, 26.38], [6.04, 4.49, 26.48], [-0.01, 1.5, 26.5], [9.68, 10.74, 26.8], [3.75, 7.37, 26.79], [2.26, 4.64, 26.9], [8.51, 1.2, 26.85], [10.73, 2.67, 26.87], [1.26, 8.6, 26.96], [7.21, 9.34, 26.83], [4.74, 3.4, 26.93], [6.73, 5.66, 27.61], [11.36, 6.4, 27.73], [5.55, 11.58, 27.65], [9.05, 6.22, 28.05], [9.37, 0.07, 27.93], [9.31, 8.35, 28.18], [11.91, 5.71, 39.42], [9.91, 3.71, 39.42], [9.91, 5.71, 37.47], [11.91, 3.71, 37.43], [11.91, 5.71, 35.44], [9.91, 3.71, 35.44], [9.97, 5.75, 33.42], [11.95, 3.75, 33.45], [11.95, 5.74, 31.38], [9.91, 3.82, 31.51], [-0.08, 7.4, 29.39], [11.74, 3.64, 29.47], [3.92, 5.71, 39.42], [1.93, 3.71, 39.42], [1.93, 5.71, 37.47], [3.92, 3.71, 37.43], [3.92, 5.71, 35.44], [1.93, 3.71, 35.44], [1.89, 5.76, 33.35], [3.87, 3.94, 33.43], [3.8, 5.71, 30.85], [1.92, 3.77, 31.35], [2.13, 4.68, 28.85], [4.24, 3.31, 29.39], [7.92, 5.71, 39.42], [5.92, 3.71, 39.42], [5.92, 5.71, 37.47], [7.91, 3.71, 37.43], [7.92, 5.71, 35.44], [5.92, 3.71, 35.44], [5.89, 5.76, 33.49], [7.91, 3.83, 33.46], [8.04, 5.81, 31.13], [5.95, 3.94, 31.5], [5.98, 5.74, 29.42], [7.96, 3.49, 29.45], [11.91, 1.71, 39.42], [9.91, 11.7, 39.42], [9.91, 1.72, 37.47], [11.91, 11.7, 37.43], [11.91, 1.72, 35.44], [9.91, 11.7, 35.44], [9.97, 1.7, 33.48], [11.91, 11.57, 33.41], [11.91, 1.69, 31.54], [10.09, 11.53, 31.3], [9.83, 1.74, 29.79], [11.86, 0.32, 28.85], [3.92, 1.71, 39.42], [1.93, 11.7, 39.42], [1.93, 1.72, 37.47], [3.92, 11.7, 37.43], [3.92, 1.72, 35.44], [1.93, 11.7, 35.44], [1.88, 1.73, 33.48], [3.85, 11.63, 33.48], [3.96, 1.83, 31.81], [1.88, 11.71, 31.47], [1.8, 2.1, 29.28], [3.77, 0.5, 29.5], [7.92, 1.71, 39.42], [5.92, 11.7, 39.42], [5.92, 1.72, 37.47], [7.91, 11.7, 37.43], [7.92, 1.72, 35.44], [5.92, 11.7, 35.44], [5.96, 1.77, 33.55], [7.99, 11.66, 33.49], [7.98, 1.72, 31.71], [5.86, 11.66, 31.64], [6.13, 1.66, 29.9], [7.79, 11.6, 29.71], [11.91, 9.7, 39.42], [9.91, 7.7, 39.42], [9.91, 9.71, 37.47], [11.91, 7.71, 37.43], [11.91, 9.7, 35.44], [9.91, 7.71, 35.44], [9.96, 9.66, 33.44], [12.0, 7.78, 33.36], [11.97, 9.59, 30.9], [9.99, 7.68, 31.39], [9.64, 9.58, 29.58], [2.25, 10.04, 29.24], [3.92, 9.7, 39.42], [1.93, 7.7, 39.42], [1.93, 9.71, 37.47], [3.92, 7.71, 37.43], [3.92, 9.7, 35.44], [1.93, 7.71, 35.44], [1.94, 9.65, 33.39], [3.82, 7.6, 33.36], [3.96, 9.64, 31.45], [1.94, 7.69, 31.1], [2.17, 0.19, 27.61], [4.21, 7.97, 29.16], [7.92, 9.7, 39.42], [5.92, 7.7, 39.42], [5.92, 9.71, 37.47], [7.91, 7.71, 37.43], [7.92, 9.7, 35.44], [5.92, 7.71, 35.44], [5.87, 9.6, 33.46], [7.94, 7.57, 33.43], [7.92, 9.6, 31.66], [5.87, 7.53, 31.46], [5.22, 10.47, 29.25], [6.99, 8.63, 29.23]], "largest_force_eV_per_A": 0.048}, "notes_on_the_results": {"warnings": ["Y₃Al₅O₁₂'s bare levels, and so the dipole, are those of its partly filled plane, and may be far from a real surface's. So may the line-up, where the crystals hardly bond.", "The joined cell has rearranged, moving an atom of Au in CuAu₃ by 3.3 Å, and another search could end elsewhere.", "The crystals have begun to react or mix, and the values include that. These atoms have lost at least half of their shortest bonds to their own crystal, and are bonded to the other: 1 Cu of CuAu₃ (from Au to O)."]}, "run_times": ["structure search with the learned potential PET-MAD and D3 (388 atoms): 2,092 s on 16 vCPUs (AMD EPYC).", "r²SCAN+rVV10 potentials and edges of a bulk crystal in our DFT code (80 atoms): 13 s on 16 vCPUs (AMD EPYC).", "HSE06 band edges of a bulk crystal in our DFT code (80 atoms): 28 s on 60 vCPUs (AMD EPYC).", "r²SCAN+rVV10 relaxation of a slab in our DFT code (388 atoms): 1,782 s on 60 vCPUs (Intel Xeon).", "r²SCAN+rVV10 single point of a slab in our DFT code (388 atoms): 470 s on 60 vCPUs (AMD EPYC).", "r²SCAN+rVV10 relaxation of a slab in our DFT code, 4 runs (108 to 388 atoms): 42 to 3,278 s each on 16 vCPUs (AMD EPYC, Intel Xeon).", "r²SCAN+rVV10 single point of a slab in our DFT code, 4 runs (108 to 388 atoms): 34 to 784 s each on 16 vCPUs (AMD EPYC, Intel Xeon).", "r²SCAN+rVV10 relaxation of a slab in our DFT code, with no result as it stopped with an error, 2 runs: 873 to 964 s each on 16 vCPUs (AMD EPYC).", "r²SCAN+rVV10 single point of a slab in our DFT code, with no result as it stopped with an error, 2 runs: 805 to 982 s each on 16 vCPUs (AMD EPYC, Intel Xeon)."]}